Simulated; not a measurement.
{"formula": "Fr2AgCmF6", "space_group": "Fm-3m", "property": "effective masses", "method": {"name": "r²SCAN without spin–orbit coupling or phonons, as the bare bands' conductivity masses, averaged over each edge's carriers at 300 K", "program": "The DFT code and BoltzTraP2 26.3.1", "known_error": "We have no test on magnets or on f bands, whose masses depend strongly on the functional."}, "notes": ["The distance to the next band is the least at one k-point, among the states within 0.1 eV of the edge.", "A density-of-states mass is that of one band with both spins which would hold as many carriers.", "Spin–orbit coupling splits a degenerate valence top, and in our tests on nine cubic crystals made the holes' density-of-states mass 1.8 times lighter.", "The moments are held in their order, which a real crystal may have lost at 300 K. Another order, even of nearly the same energy, can halve or double a heavy mass.", "In reality an actinide's 5f bands are much changed by spin–orbit coupling and by correlation, which are left out, so the figures for any edge that is made of them are only a rough guide.", "The remaining notes are on the crystal's structure and ground state.", "Nearly all the compounds of Cm and Fr from which the hull is built are copies of like elements' compounds, so a missing competing phase is likelier than usual.", "The gap of a halide in r²SCAN is typically 25 to 35% too narrow, by our tests.", "With spin–orbit coupling a gap in r²SCAN is usually too narrow, so it needn't be nearer the real one than the gap without.", "r²SCAN can choose the wrong magnetic order, or give one to a crystal that really has none."], "caution": "The crystal's structure or ground state is in some doubt; see the notes after the results.", "structure": {"cell": {"a": 9.444}, "sites": [["Fr", "8c", 0.25, 0.25, 0.25], ["Ag", "4a", 0, 0, 0], ["Cm", "4b", 0.5, 0.5, 0.5], ["F", "24e", 0.2599, 0, 0]], "relaxed_in": "r²SCAN", "starting_structure": "a guess, made by putting other elements into another crystal's structure, with its cell estimated from like compounds, by learned potentials and a fit to DFT's volumes"}, "values": {"electron_mass_mₑ": 0.41, "electron_density_of_states_mass_mₑ": 0.26, "effective_density_of_conduction_states_at_300_K_per_cm3": 3.3e+18, "conduction_bottom_at": "Γ", "distance_to_the_next_conduction_band_of_its_spin_eV": 2.74, "distance_to_the_conduction_bottom_of_the_other_spin_eV": 0.14, "hole_mass_mₑ": 2.0, "hole_density_of_states_mass_mₑ": 8.6, "effective_density_of_valence_states_at_300_K_per_cm3": 6.3e+20, "valence_top_at": "L", "distance_to_the_next_valence_band_of_its_spin_eV": 0.0, "distance_to_the_valence_top_of_the_other_spin_eV": 0.39}, "ground_state": {"method": "r²SCAN", "program": "dft", "energy_above_hull_meV_per_atom": 26, "magnetic_order": "ferromagnetic", "kind_of_order_is_decided_in_this_method": false}, "notes_on_the_results": {"notes": ["Two bands of one spin meet at the valence top, to within 5 meV.", "The remaining notes are on the crystal's structure and ground state.", "The magnetic order is undecided, since the lowest states are too close to rank with confidence.", "The gap depends on the order: in r²SCAN and on the same k-points, another state, with opposed spins and no net moment, has a gap that is 0.07 eV wider."]}, "run_times": {"this_property": ["r²SCAN single point with band energies (10 atoms, 6×6×6 k-mesh, bands at 16 k-points, spin-polarised): 42 s on 4 vCPUs (Intel Xeon).", "r²SCAN single point with band energies, 5 runs (10 atoms, 6×6×6 k-mesh, spin-polarised): from 21 s (bands at 88 k-points) to 55 s (bands at 247 k-points) on 16 vCPUs (Intel Xeon), summing to 3.0 min.", "BoltzTraP2, band interpolation and Boltzmann transport (10 atoms, 6 bands, 396 irreducible k-points): 11 s on 4 vCPUs (AMD EPYC).", "Together these used 52 vCPU-minutes."]}}